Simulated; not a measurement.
{"property": "how strain changes a point defect's energies", "host": "4H-SiC", "formula": "SiC", "defect": "Al on a site of Si paired with Be on a site of Si", "symbol": "Al_Si–Be_Si", "method": "Plane-wave PAW DFT, in a supercell of 400 sites with one k-point at Γ, Gaussian smearing of 0.01 eV and no symmetry, at 0 K and without vibrations, dispersion or spin–orbit coupling. Each charge starts from its own lowest site, structure and spin, which a search of many sites, rebonded shapes and random moves had found in r²SCAN and HSE06, without strain and with an older build. HSE06 relaxed the atoms to 0.005 eV/Å without strain, and to 0.01 at each strain of the series. DD-r²SCAN and r²SCAN each moved the atoms again, without strain. Each method has its own lattice and elastic constants, and its cutoff's middle is 390 eV in HSE06, 450 eV in DD-r²SCAN and 450 eV in r²SCAN. DD-r²SCAN is a dielectric-dependent global hybrid on r²SCAN, whose 15.1% of exact exchange is the inverse of r²SCAN's optical permittivity. G₀W₀ gives only the slope of the host's gap, on r²SCAN's orbitals and lattice and among 6×6×2 k-points. Each relaxed cell was searched for lower electronic states, with an open shell's net spin held. A strained one starts from the unstrained structure and magnetic order, so another form may come lower under strain. Dipoles come from the stress less the perfect supercell's, averaged over the defect's own symmetry. Charged formation energies have Kumagai and Oba's correction, with r²SCAN's static permittivity and its slope in the strain. Their dipoles take the band edge's own slope, in place of the program's estimated offset.", "known_error": "Against measurements, and as a share of their mean size, HSE06 missed the volumes of 12 dopants in Si, Ge, GaAs and diamond by 20% on average, the pressure shifts of 16 levels in Si, Ge, GaAs and InP by 19%, and the traceless dipoles of 6 defects in Si and diamond by 26%, with every clear sign right. Most of those levels' shifts are largely the band's own. No other host was checked, and so no oxide or nitride.", "definitions": "Strain and stress are positive in tension. The conventional cell's a lies along x and its b in the plane of x and y, and tensors are listed as xx, yy, zz, yz, xz and xy. The elastic dipole is minus the formation energy's slope in the strain, with the atoms' chemical potentials fixed. The relaxation volume is that energy's slope in the pressure, where 1 Å³ is 6.24 meV/GPa. It's the crystal's change of volume at a fixed number of sites. An atom's listed neighbours are only its nearest, and may leave out bonds that are over about a tenth longer. A charged defect's values depend on where its electrons go, and have the Fermi level tied to the valence band's top unless they name the conduction band. Where a strain splits either edge, dipoles and slopes take its mean, while the series takes the highest valence state and the lowest conduction one. Under biaxial strain the crystal is a film on the named plane with a free face, and under uniaxial stress a bar along the named direction with free sides, both by linear elasticity. Planes or directions that are alike in HSE06 are listed apart where another method tells them apart. They may be alike only by chance. Otherwise that method's state has less symmetry, or a slight distortion was averaged away in HSE06, and then which of them is singled out is arbitrary. Slopes are for the printed orientation under each equivalent plane or direction. The series takes at each sign the one that lowers the energy most, as if the defect could turn. Each charge is oriented and turned by itself, so the difference of two charges' printed slopes needn't be a level's. The values hold only for the printed form and its copies under the host's symmetry. Any form on an unlike site or along an unlike bond (basal instead of along c, or the reverse) wasn't strained, though it can lie close in energy and have slopes of the other sign.", "notes": ["At the charge 0: Another spin lay close in the search, so the spin is uncertain.", "At the charge -1: Another spin lay close in the search, so the spin is uncertain.", "At the charge -2: In the search this pair lay above its separated parts at every Fermi level, so it isn't bound, and would last only while they can't move.", "By the search it can also take the charge -3, at which it wasn't strained."], "host_crystal": {"space_group": "P6_3mc", "a_b_c_Å": {"HSE06": [3.073, 3.073, 10.056], "DD-r²SCAN": [3.069, 3.069, 10.048], "r²SCAN": [3.078, 3.078, 10.077]}, "volume_per_atom_Å3": {"HSE06": 10.28, "DD-r²SCAN": 10.25, "r²SCAN": 10.33}, "bulk_modulus_GPa": {"HSE06": 233, "DD-r²SCAN": 235, "r²SCAN": 227}, "elastic_constants_in_HSE06_GPa": {"C11": 528, "C12": 115, "C13": 58, "C33": 577, "C44": 171, "C66": 207}, "band_gap_eV": {"HSE06": 3.15, "DD-r²SCAN": 3.51, "r²SCAN": 2.61}, "gap_under_pressure_meV_per_GPa": {"HSE06": 2.4, "DD-r²SCAN": 3.0, "r²SCAN": 2.2, "G₀W₀": 4.4}, "dipole_to_add_per_unit_charge_for_the_conduction_band_in_HSE06_eV": [-2.6, -2.6, 6.7, 0.0, 0.0, 0.0]}, "states": [{"charge": 0, "net_spin_μB": 1, "structure_in_HSE06": {"point_group_within_0.04_Å": "m", "in_words": "One Be has 2 C at 1.73 to 1.81 Å and 2 C at 2.08 Å, and lies 0.17 Å from a site of Si, which in the perfect crystal has 4 neighbours at a mean 1.89 Å. One Al has 4 C at 1.95 to 2.10 Å, and lies on a site of Si, which in the perfect crystal has 4 neighbours at a mean 1.88 Å. The largest moments, in μB, are 0.33 on C, 0.33 on C, -0.18 on C and 0.10 on C.", "nearest_atoms_Å": ["Be 0.00 -0.83 -1.19", "Al 0.00 0.83 1.19", "C 0.00 -1.15 0.52", "C 0.00 0.81 -1.93", "C -1.62 1.72 0.56", "C 1.62 1.72 0.56", "C 0.00 0.77 3.17", "C -1.61 -1.90 -1.95", "C 1.61 -1.90 -1.95"]}, "Bader_charges_and_volumes_in_HSE06": "Be +1.63 e and 2.1 Å³; Al +2.35 e and 4.3 Å³; the perfect host's C -2.87 e and 16.3 Å³; the perfect host's Si +2.87 e and 4.3 Å³", "elastic_dipole_eV": {"HSE06": [6.2, 1.0, 6.3, -3.0, 0.0, 0.0], "DD-r²SCAN": [6.8, 1.4, 6.7, -3.1, 0.0, 0.0], "r²SCAN": [4.8, -1.6, 7.2, -2.6, 0.0, 0.0]}, "relaxation_volume_Å3": {"HSE06": 3.1, "DD-r²SCAN": 3.4, "r²SCAN": 2.5}, "slopes_of_the_formation_energy": {"meV_per_%_of_biaxial_strain": {"(0 0 1)": {"HSE06": -60, "DD-r²SCAN": -71, "r²SCAN": -19}}, "meV_per_%_of_strain_under_uniaxial_stress": {"[1 0 0]": {"HSE06": -55, "DD-r²SCAN": -61, "r²SCAN": -45}, "[1 1 0], [0 1 0]": {"HSE06": -8, "DD-r²SCAN": -12, "r²SCAN": 11}}}}, {"charge": -1, "net_spin_μB": 2, "structure_in_HSE06": {"point_group_within_0.04_Å": "1", "in_words": "One Be has 3 C at 1.77 to 1.90 Å, and lies 0.18 Å from a site of Si, which in the perfect crystal has 4 neighbours at a mean 1.89 Å. One Al has 4 C at 1.96 to 2.00 Å, and lies on a site of Si, which in the perfect crystal has 4 neighbours at a mean 1.89 Å. The largest moments, in μB, are 0.42 on C, 0.38 on C, 0.20 on C and 0.10 on Be.", "nearest_atoms_Å": ["Be 0.81 -1.27 0.06", "Al -0.81 1.27 -0.06", "C 0.72 -1.34 1.82", "C 0.84 0.39 -0.78", "C 2.27 -2.21 -0.73", "C -2.42 0.39 -0.74", "C -0.81 1.32 1.91", "C -0.79 3.15 -0.74", "C -0.92 -2.28 -0.75"]}, "Bader_charges_and_volumes_in_HSE06": "Be +1.64 e and 2.0 Å³; Al +2.36 e and 4.2 Å³", "elastic_dipole_eV": {"HSE06": [2.6, -0.5, 12.0, -0.5, -0.4, 2.6], "DD-r²SCAN": [3.3, -0.2, 12.4, -0.4, -0.3, 3.0], "r²SCAN": [1.1, -1.2, 11.9, -0.4, -0.4, 1.5]}, "relaxation_volume_Å3": {"HSE06": 3.3, "DD-r²SCAN": 3.6, "r²SCAN": 2.8}, "relaxation_volume_with_the_Fermi_level_at_the_conduction_band_Å3": {"HSE06": 2.9, "DD-r²SCAN": 3.1, "r²SCAN": 2.4}, "slopes_of_the_formation_energy": {"meV_per_%_of_biaxial_strain": {"(0 0 1)": {"HSE06": 3, "DD-r²SCAN": -9, "r²SCAN": 23}}, "meV_per_%_of_strain_under_uniaxial_stress": {"[1 0 0]": {"HSE06": -18, "DD-r²SCAN": -24, "r²SCAN": -5}, "[1 1 0]": {"HSE06": -17, "DD-r²SCAN": -24, "r²SCAN": 0}, "[0 1 0]": {"HSE06": 38, "DD-r²SCAN": 38, "r²SCAN": 32}}}}, {"charge": -2, "net_spin_μB": 1, "structure_in_HSE06": {"point_group_within_0.04_Å": "m", "in_words": "One Be has 3 C at 1.83 to 1.86 Å and 1 C at 2.18 Å, and lies 0.19 Å from a site of Si, which in the perfect crystal has 4 neighbours at a mean 1.89 Å. One Al has 4 C at 1.96 to 2.00 Å, and lies on a site of Si, which in the perfect crystal has 4 neighbours at a mean 1.88 Å. The largest moments, in μB, are 0.46 on C.", "nearest_atoms_Å": ["Al -0.83 0.48 -1.28", "Be 0.83 -0.48 1.28", "C 2.21 0.51 0.60", "C 0.66 -2.17 0.60", "C 0.66 -0.38 3.13", "C -0.98 0.57 0.67", "C -0.86 -1.37 -1.93", "C 0.76 1.43 -1.93", "C -2.47 1.43 -1.92"]}, "Bader_charges_and_volumes_in_HSE06": "Be +1.65 e and 1.9 Å³; Al +2.38 e and 4.1 Å³", "elastic_dipole_eV": {"HSE06": [2.6, 3.6, 9.8, 1.1, -1.8, 0.8], "DD-r²SCAN": [3.0, 3.9, 10.2, 1.0, -1.7, 0.8], "r²SCAN": [1.9, 3.1, 9.7, 1.1, -1.9, 1.1]}, "relaxation_volume_Å3": {"HSE06": 3.7, "DD-r²SCAN": 3.9, "r²SCAN": 3.5}, "relaxation_volume_with_the_Fermi_level_at_the_conduction_band_Å3": {"HSE06": 2.9, "DD-r²SCAN": 2.9, "r²SCAN": 2.7}, "slopes_of_the_formation_energy": {"meV_per_%_of_biaxial_strain": {"(0 0 1)": {"HSE06": -42, "DD-r²SCAN": -50, "r²SCAN": -32}}, "meV_per_%_of_strain_under_uniaxial_stress": {"[1 0 0], [0 1 0]": {"HSE06": -11, "DD-r²SCAN": -15, "r²SCAN": -6}, "[1 1 0]": {"HSE06": -28, "DD-r²SCAN": -31, "r²SCAN": -28}}}}], "levels": [{"transition": "(0/-1)", "notes": ["These charges' lowest forms are different centres, on unlike sites, along unlike axes or with their parts exchanged. So this level and its shifts hold only if the defect can move from one to the other."], "above_the_valence_band_eV": {"HSE06": 0.31, "DD-r²SCAN": 0.42, "r²SCAN": 0.23}, "growth_of_its_distance_from_the_valence_band_meV_per_GPa": {"HSE06": 1, "DD-r²SCAN": 1, "r²SCAN": 2}, "growth_of_its_distance_from_the_conduction_band_meV_per_GPa": {"HSE06": 1, "DD-r²SCAN": 2, "r²SCAN": 0}}, {"transition": "(-1/-2)", "notes": ["These charges' lowest forms are different centres, on unlike sites, along unlike axes or with their parts exchanged. So this level and its shifts hold only if the defect can move from one to the other."], "above_the_valence_band_eV": {"HSE06": 0.94, "DD-r²SCAN": 1.08, "r²SCAN": 0.72}, "growth_of_its_distance_from_the_valence_band_meV_per_GPa": {"HSE06": 3, "DD-r²SCAN": 2, "r²SCAN": 4}, "growth_of_its_distance_from_the_conduction_band_meV_per_GPa": {"HSE06": 0, "DD-r²SCAN": 1, "r²SCAN": -2}}], "agreement_of_the_methods": "Each of the defect's volumes and slopes has 3 methods. Of the 16 that aren't close to zero, they differ on the sign of 3 (the uniaxial slope for the charge 0 on [1 1 0], the biaxial slope for the charge -1 on (0 0 1) and the uniaxial slope for the charge -1 on [1 1 0]), and their range is a median 32% of the largest size. They agree on the order of the charges' volumes.", "series_in_HSE06": {"hydrostatic_pressure": {"volume_change_%": [-1.5, 0.0, 1.5], "pressure_GPa": [3.6, 0.0, -3.38], "band_gap_eV": [3.154, 3.146, 3.137], "charge_0": {"change_in_formation_energy_meV": [64, 0, -72], "mean_distance_from_Be_to_its_2_nearest_C_Å": [1.765, 1.771, 1.776], "mean_distance_from_Al_to_its_4_nearest_C_Å": [1.985, 1.996, 2.007]}, "charge_-1": {"change_in_formation_energy_meV": [68, 0, -75], "mean_distance_from_Be_to_its_3_nearest_C_Å": [1.833, 1.842, 1.851], "mean_distance_from_Al_to_its_4_nearest_C_Å": [1.972, 1.982, 1.993]}, "charge_-2": {"change_in_formation_energy_meV": [77, 0, -83], "mean_distance_from_Be_to_its_3_nearest_C_Å": [1.827, 1.837, 1.847], "mean_distance_from_Al_to_its_4_nearest_C_Å": [1.962, 1.972, 1.981]}, "(0/-1)_between_different_centres_above_the_valence_band_eV": [0.314, 0.31, 0.307], "(-1/-2)_between_different_centres_above_the_valence_band_eV": [0.947, 0.938, 0.929]}, "biaxial_strain_on_(0 0 1)": {"strain_%": [-2.0, -1.0, 0.0, 1.0, 2.0], "stress_GPa": [-13.71, -6.58, 0.0, 6.06, 11.62], "volume_change_per_unit_strain": 1.8, "band_gap_eV": [2.986, 3.073, 3.146, 3.145, 3.042], "rise_of_the_valence_top_beyond_its_mean_slope_meV": [14, 3, 0, 62, 158], "charge_0": {"change_in_formation_energy_meV": [4, 31, 0, -87, -223], "mean_distance_from_Be_to_its_2_nearest_C_Å": [1.788, 1.781, 1.771, 1.765, 1.762], "mean_distance_from_Al_to_its_4_nearest_C_Å": [1.964, 1.98, 1.996, 2.011, 2.026]}, "charge_-1": {"change_in_formation_energy_meV": [-95, -25, 0, -76, -220], "mean_distance_from_Be_to_its_3_nearest_C_Å": [1.834, 1.839, 1.842, 1.846, 1.848], "mean_distance_from_Al_to_its_4_nearest_C_Å": [1.957, 1.969, 1.982, 1.996, 2.011]}, "charge_-2": {"change_in_formation_energy_meV": [4, 22, 0, -177, -444], "mean_distance_from_Be_to_its_3_nearest_C_Å": [1.816, 1.827, 1.837, 1.847, 1.855], "mean_distance_from_Al_to_its_4_nearest_C_Å": [1.945, 1.958, 1.972, 1.985, 1.998]}, "(0/-1)_between_different_centres_above_the_valence_band_eV": [0.212, 0.255, 0.31, 0.321, 0.314], "(-1/-2)_between_different_centres_above_the_valence_band_eV": [1.036, 0.985, 0.938, 0.837, 0.714]}, "uniaxial_stress_along_[1 0 0]_unless_another_is_named": {"strain_%": [-1.0, 0.0, 1.0], "stress_GPa": [-5.12, 0.0, 4.87], "volume_change_per_unit_strain": 0.71, "band_gap_eV": [3.04, 3.146, 3.068], "rise_of_the_valence_top_beyond_its_mean_slope_meV": [55, 0, 50], "charge_0": {"direction": ["[1 1 0]", null, "[1 0 0]"], "change_in_formation_energy_meV": [-17, 0, -63], "mean_distance_from_Be_to_its_2_nearest_C_Å": [1.776, 1.771, 1.767], "mean_distance_from_Al_to_its_4_nearest_C_Å": [1.989, 1.996, 2.001]}, "charge_-1": {"direction": ["[0 1 0]", null, "[1 0 0]"], "change_in_formation_energy_meV": [-100, 0, -78], "mean_distance_from_Be_to_its_3_nearest_C_Å": [1.833, 1.842, 1.839], "mean_distance_from_Al_to_its_4_nearest_C_Å": [1.978, 1.982, 1.989]}, "charge_-2": {"direction": ["[1 0 0]", null, "[1 1 0]"], "change_in_formation_energy_meV": [-108, 0, -130], "mean_distance_from_Be_to_its_3_nearest_C_Å": [1.835, 1.837, 1.845], "mean_distance_from_Al_to_its_4_nearest_C_Å": [1.966, 1.972, 1.977]}, "(0/-1)_between_different_centres_above_the_valence_band_eV": [0.227, 0.31, 0.296], "(-1/-2)_between_different_centres_above_the_valence_band_eV": [0.93, 0.938, 0.886]}}, "run_times": ["HSE06 relaxation and search for lower states of the perfect supercell, in the DFT code (400 atoms): 36 s on one H200.", "HSE06 relaxation and search for lower states, in the DFT code, 3 runs (400 atoms): 34 to 72 s each on one H100.", "HSE06 relaxations and searches for lower states under strain of the perfect supercell, in the DFT code, 4 runs (400 atoms): 63 to 113 s each on one H200.", "HSE06 relaxations and searches for lower states under strain of the perfect supercell, in the DFT code (400 atoms): 61 s on one H100.", "HSE06 relaxations and searches for lower states under strain, in the DFT code, 3 runs (400 atoms): 237 to 285 s each on one H100.", "DD-r²SCAN relaxation and search for lower states of the perfect supercell, in the DFT code (400 atoms): 45 s on one H100.", "DD-r²SCAN relaxation and search for lower states, in the DFT code, 3 runs (400 atoms): 46 to 100 s each on one H100.", "r²SCAN relaxation and search for lower states of the perfect supercell, in the DFT code (400 atoms): 122 s on 16 vCPUs (AMD EPYC).", "r²SCAN relaxation and search for lower states, in the DFT code, 3 runs (400 atoms): 310 to 668 s each on 16 vCPUs (AMD EPYC 9755, Intel Xeon 6975P-C)."]}